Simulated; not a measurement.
{"formula": "Sr2YBiO6", "space_group": "C2/m", "property": "effective masses", "method": {"name": "r²SCAN without spin–orbit coupling or phonons, as the bare bands' conductivity masses, averaged over each edge's carriers at 300 K", "program": "The DFT code and BoltzTraP2 26.3.1", "known_error": "In our tests against HSE06 with spin–orbit coupling, r²SCAN's mean masses were 8% off for the electrons of 12 semiconductors and 13% off for the holes of nine, which were mostly too light."}, "notes": ["A carrier's mass is the harmonic mean over directions.", "The distance to the next band is the least at one k-point, among the states within 0.1 eV of the edge.", "Spin–orbit coupling on its heavy atoms can change the masses markedly.", "Coordinates of k are in the reciprocal axes of the conventional cell.", "The remaining notes are on the crystal's structure and ground state.", "The gap in r²SCAN is typically 20 to 30% too narrow, by our tests."], "values": {"electron_mass_mₑ": 0.55, "electron_masses_by_direction_mₑ": {"along b": 0.51, "at 3° from the normal to the bc plane": 0.55, "at 3° from c": 0.59}, "electron_density_of_states_mass_mₑ": 0.53, "effective_density_of_conduction_states_at_300_K_per_cm3": 9.8e+18, "conduction_bottom_at": "zone-boundary point k = (1, 0, 0)", "distance_to_the_next_conduction_band_eV": 4.18, "hole_mass_mₑ": 2.5, "hole_masses_by_direction_mₑ": {"at 14° from a": 1.5, "at 14° from the normal to the ab plane": 3.1, "along b": 4.2}, "hole_density_of_states_mass_mₑ": 3.3, "effective_density_of_valence_states_at_300_K_per_cm3": 1.5e+20, "valence_top_at": "zone-boundary point k = (0, 0, 0.5)", "distance_to_the_next_valence_band_eV": 0.07}, "structure": {"cell": {"a": 10.239, "b": 5.957, "c": 5.975, "beta": 125.04}, "sites": [["Sr", "4i", 0.248, 0, 0.7317], ["Y", "2a", 0, 0, 0], ["Bi", "2d", 0, 0.5, 0.5], ["O", "4i", 0.2596, 0, 0.1621], ["O", "8j", 0.0553, 0.2552, 0.3148]], "relaxed_in": "r²SCAN", "starting_structure": "a guess, made by putting other elements into a known structure and scaling its cell"}, "ground_state": {"method": "r²SCAN", "program": "dft", "energy_above_hull_meV_per_atom": 13, "magnetic_order": "none"}, "notes_on_the_results": {"notes": ["The remaining notes are on the crystal's structure and ground state.", "The crystal lies 13 meV per atom above another structure of this formula, one built by analogy with a form of Sr₂DyBiO₆, in space group P2_1/c."]}, "run_times": {"this_property": ["r²SCAN single point with band energies (10 atoms, 4×4×4 k-mesh, bands at 100 k-points): 15 s on 4 vCPUs (AMD EPYC).", "r²SCAN single point with band energies, 4 runs (10 atoms, 4×4×4 k-mesh): from 5 s (bands at 257 k-points) to 9 s (bands at 282 k-points) on 16 vCPUs (AMD EPYC), summing to 30 s.", "BoltzTraP2, band interpolation and Boltzmann transport (10 atoms, 7 bands, 603 irreducible k-points): 10 s on 4 vCPUs (AMD EPYC).", "Together these used 9.7 vCPU-minutes."]}}